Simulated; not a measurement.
{"series": "Adsorption of AcOH on H-ended (100) faces, beyond DFT", "what_changes": "the semiconductor", "about": "These values are gathered from the members' own records, and the series may have further members that aren't given here. A pair of members is compared in the methods that have both. The methods disagree on it if two put it in opposite orders, each by more than any stated margin, and it's otherwise too close to tell if one is within that margin. Signs are counted likewise. A percentage is null where the mean size is within the margin. Agreement between methods doesn't show that they're right.", "quantities": [{"quantity": "adsorption energy, in eV", "methods_and_checks": ["Plane-wave PAW DFT, with one adsorbate in a periodic slab's cell. A learned potential proposed the poses, r²SCAN+rVV10 relaxed the best, and the other functionals took its lowest structure, which they relaxed again on metals and left as it was elsewhere, so another form may be lower in them. Each value is for the lowest structure found in which the adsorbate stays whole, counted from the clean slab and the free adsorbate, and is negative for binding. A member that reacted in every start, or in effect in its lowest structure, is missing. Reactions weren't searched for and no barrier was calculated, so a member with no remark on a lower product may be only metastable too. Members can also differ in their cell, as each one's coverage shows, and unlike surfaces in their slab's thickness and in how fully they're ended. The methods beyond DFT are single points on r²SCAN+rVV10's structures. The RPA takes the whole slab and PBEsol's orbitals, and rSE adds renormalised single excitations. A CCSD(T)-corrected value is RPA+rSE's on the slab, or failing that r²SCAN+rVV10's, plus CCSD(T)'s difference from it on a capped cluster."], "members": [{"member": "Si(100)-(2×1), with one H on each dimer atom", "note": "0.8 per nm²; no bond to the surface; the search also met a lower product of a reaction, at -0.67 eV in r²SCAN+rVV10; in r²SCAN+rVV10 its class is unchecked against measurements; in CCSD(T) its class is unchecked against measurements", "CCSD(T)-corrected": -0.35, "RPA+rSE": -0.38, "RPA": -0.28, "r²SCAN+rVV10": -0.36, "rev-vdW-DF2": -0.32, "RPBE-D3": -0.26, "HSE06-D3": -0.36, "ωB97M-V": -0.44}, {"member": "Si₀.₅Ge₀.₅(100)-(2×1), with one H on each dimer atom", "note": "0.8 per nm²; no bond to the surface; the search also met a lower product of a reaction, at -1.12 eV in r²SCAN+rVV10; in r²SCAN+rVV10 its class is unchecked against measurements; in RPA+rSE its class is unchecked against measurements", "RPA+rSE": -0.39, "RPA": -0.29, "r²SCAN+rVV10": -0.38, "rev-vdW-DF2": -0.32, "RPBE-D3": -0.28, "HSE06-D3": -0.38, "ωB97M-V": -0.44}], "agreement": {"margin": 0.05, "all methods": {"on_each_member's_sign": {"agree": 2, "disagree": 0}, "on_each_pair's_order": {"agree": 0, "disagree": 0, "too_close_to_tell": 1}}, "RPA against RPA+rSE": {"on_each_member's_sign": {"agree": 2, "disagree": 0}, "on_each_pair's_order": {"agree": 0, "disagree": 0, "too_close_to_tell": 1}, "mean_difference": 0.1, "mean_absolute_difference_as_percent_of_the_mean_size": 26.0, "mean_absolute_difference_in_changes_between_members_as_percent_of_their_mean_size": null}, "r²SCAN+rVV10 against RPA+rSE": {"on_each_member's_sign": {"agree": 2, "disagree": 0}, "on_each_pair's_order": {"agree": 0, "disagree": 0, "too_close_to_tell": 1}, "mean_difference": 0.015, "mean_absolute_difference_as_percent_of_the_mean_size": 3.9, "mean_absolute_difference_in_changes_between_members_as_percent_of_their_mean_size": null}, "rev-vdW-DF2 against RPA+rSE": {"on_each_member's_sign": {"agree": 2, "disagree": 0}, "on_each_pair's_order": {"agree": 0, "disagree": 0, "too_close_to_tell": 1}, "mean_difference": 0.065, "mean_absolute_difference_as_percent_of_the_mean_size": 16.9, "mean_absolute_difference_in_changes_between_members_as_percent_of_their_mean_size": null}, "RPBE-D3 against RPA+rSE": {"on_each_member's_sign": {"agree": 2, "disagree": 0}, "on_each_pair's_order": {"agree": 0, "disagree": 0, "too_close_to_tell": 1}, "mean_difference": 0.115, "mean_absolute_difference_as_percent_of_the_mean_size": 29.9, "mean_absolute_difference_in_changes_between_members_as_percent_of_their_mean_size": null}, "HSE06-D3 against RPA+rSE": {"on_each_member's_sign": {"agree": 2, "disagree": 0}, "on_each_pair's_order": {"agree": 0, "disagree": 0, "too_close_to_tell": 1}, "mean_difference": 0.015, "mean_absolute_difference_as_percent_of_the_mean_size": 3.9, "mean_absolute_difference_in_changes_between_members_as_percent_of_their_mean_size": null}, "ωB97M-V against RPA+rSE": {"on_each_member's_sign": {"agree": 2, "disagree": 0}, "on_each_pair's_order": {"agree": 0, "disagree": 0, "too_close_to_tell": 1}, "mean_difference": -0.055, "mean_absolute_difference_as_percent_of_the_mean_size": 14.3, "mean_absolute_difference_in_changes_between_members_as_percent_of_their_mean_size": null}}}]}